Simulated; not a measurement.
{"formula": "Hf4AlSi4", "space_group": "C2/m", "property": "orbital make-up of the electronic states", "method": {"name": "r²SCAN, with Löwdin's projections of the states", "program": "our DFT code", "known_error": "In our tests on 61 crystals, our DFT code and VASP agreed within 0.05 eV on a centre and 1 point on a share nine times in ten, but another choice of orbitals often changes a share by 10 to 60% of itself, and typically moves a centre by 0.1 eV, or by 0.3 for an early metal's d and 0.7 for a metal's p."}, "notes": ["Our DFT code projects the states on free atoms' orbitals, made orthogonal by Löwdin's method, and our own script averages over energy, so counts and shares are approximate.", "A shell's centre is the mean energy of the middle 80% of its filled states, over all its element's atoms, and its marks are the means around their 10% and 90% points. Its count includes its share of the bonds, so a formally empty shell has one too.", "Energies are from the Fermi level, and states are counted down to −17 eV. A shell may have gaps between its marks, so its centre is a mean and needn't be a level. Weight in a distant band can pull a mark far out, and the centre too.", "Densities of states are of both spins, and are converged to about 5%, except beside narrow peaks and in dips. Those at the Fermi level are averaged over about 0.1 eV, so beside a steep edge they take in its tail.", "The rest of the states lies in shells that aren't named, such as most elements' outer s, or in no orbital, as between the atoms. Most metals' empty p shells aren't projected on, so their neighbours' counts and shares take in part of that weight.", "These states are calculated without spin–orbit coupling, which would split Hf 5d."], "values": {"filled_shells": {"Hf 5d": {"electrons_per_atom": 3.3, "centre_eV": -2.89, "lower_mark_eV": -7.4, "upper_mark_eV": -0.7}, "Al 3p": {"electrons_per_atom": 2.2, "centre_eV": -4.96, "lower_mark_eV": -10.4, "upper_mark_eV": -1.8}, "Si 3p": {"electrons_per_atom": 2.9, "centre_eV": -4.37, "lower_mark_eV": -8.3, "upper_mark_eV": -2.0}}, "states_at_the_fermi_level_per_eV_per_atom": 0.4, "mean_states_per_eV_per_atom_in_ranges_from_the_fermi_level": {"−1.5 to 0 eV": 0.32, "−0.3 to 0 eV": 0.34, "0 to 0.3 eV": 0.41, "0 to 1.5 eV": 0.44}, "shares_at_the_fermi_level_percent": {"Hf 5d": 73, "Si 3p": 12, "Al 3p": 3, "the rest": 12}, "states_at_the_fermi_level_per_eV_per_atom_of_its_element": {"Hf 5d": 0.65, "Al 3p": 0.12, "Si 3p": 0.11}}, "structure": {"cell": {"a": 9.677, "b": 3.775, "c": 8.878, "beta": 111.68}, "sites": [["Hf", "4i", 0.1067, 0, 0.387], ["Hf", "4i", 0.2524, 0, 0.8422], ["Al", "2a", 0, 0, 0], ["Si", "4i", 0.3819, 0, 0.3891], ["Si", "4i", 0.4566, 0, 0.1606]], "relaxed_in": "r²SCAN", "starting_structure": "a guess, made by putting other elements into another crystal's structure, and relaxing or resizing it with learned potentials"}, "ground_state": {"method": "r²SCAN", "program": "our DFT code", "energy_above_hull_meV_per_atom": 5, "magnetic_order": "none"}, "notes_on_the_results": {"notes": ["Within 1.5 eV of the Fermi level the density of states, per eV and atom and averaged over about 0.1 eV, is highest (0.58) at the upper end of that range. Within 1.5 eV of the Fermi level it is lowest (0.16) at −0.50 eV."]}, "run_times": {"this_property": ["Our DFT code, r²SCAN single point with density of states (9 atoms, 11×11×11 k-mesh, 19×19×19 k-mesh for the density of states): 87 s on 16 vCPUs (AMD EPYC)."]}}